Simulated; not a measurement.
{"property": "ideal biaxial strength", "host": "Ru", "host_structure": "fcc", "load": "biaxial tension in (1 1 0)", "series": ["Ideal strengths of fcc Ru", "The ideal strength of fcc crystals in biaxial tension in (1 1 0)"], "definition": "The crystal is stretched equally along x and y, in (1 1 0), as in a strained film. It is free along the normal, and its atoms relax. The stress is the mean of xx and yy. The x axis is along [0 0 1]. The ideal strength is the first peak of the true stress against the engineering strain, along a path that keeps the cell's periodicity and the symmetry that the load leaves. It is an upper bound for a crystal with no defects, and real ones usually fail far below it.", "method": "r²SCAN, PBEsol and RPBE each relaxed the crystal and followed its own path, in VASP 6.6.1 (a patched build), in a cell of 1 atom with 19,683 k-points and Methfessel–Paxton smearing of 0.16 eV. All values are from plane waves to 600 eV and the PAW dataset Ru_sv_GW. Stresses were corrected for the basis's Pulay stress. An optimiser of ours relaxed whatever the load's symmetry leaves free, until what was left should change the stress by about 1% or 0.02 GPa, though a point, even the peak, can be some 6% high where the crystal is about to give way. The highest point was then nudged, within that symmetry, and relaxed again more tightly. A fall of under 2% or 0.12 GPa isn't counted as a peak. The peak is the highest calculated point, so its strain can be off by half a step, and its stress can be about 2% low. The runs had no spin, and at the highest stress a start from parallel moments found no lower state. r²SCAN's path was tested near its highest stress, and further back if it was unstable there. The test took the phonons by finite displacements (Phonopy), at the 32 wavevectors of a supercell of 32 atoms with 216 k-points, and long waves in every direction from the elastic constants under that stress. It misses instabilities at other wavevectors, and any that has healed by that strain. Wavevectors are in the conventional cell's reciprocal vectors. There is no spin–orbit coupling, zero-point motion or temperature.", "known_errors": "Values of this sort haven't been checked against measurements. In a sample of cases, a finer k-mesh with less smearing moved most peaks by under 1%, but several metals' by up to 7%. Where a curve pauses, the mesh can also decide whether that pause counts as the first peak, and so change the value severalfold. Single points in a second code, our DFT code, on the same structures gave most peak stresses within 2%, and all over 1 GPa within 6%. A metal's first slope is less certain than its peak. ", "peak_stress_GPa": {"r2SCAN": 45.2, "PBEsol": 47.5, "RPBE": 40.0}, "agreement": "The methods span 7.5 GPa, or 17% of their mean size.", "strain_at_the_peak_percent": {"r2SCAN": 14.0, "PBEsol": 14.0, "RPBE": 14.0}, "how_the_path_ends": {"r2SCAN, PBEsol and RPBE": "The stress passes through a smooth peak."}, "earlier_instability": "In r²SCAN the path becomes unstable at about 3.0% strain and 18.0 GPa, which is 40% of its highest stress, by a soft phonon at q = (1, 0, 0). Beyond that the crystal would leave this path. It may fail there, or turn into a less symmetric form that carries more, which wasn't followed.", "peak_stress_over_modulus_under_this_load_r2SCAN": 0.064, "unstrained_crystal": {"space_group": "Fm-3m (225)", "conventional_cell_to_which_the_indices_refer": {"r2SCAN": {"a_ang": 3.785}, "PBEsol": {"a_ang": 3.769}, "RPBE": {"a_ang": 3.829}}, "modulus_under_this_load_from_the_elastic_constants_r2SCAN_GPa": 707, "the_same_from_a_parabola_through_the_path's_first_three_points_r2SCAN_GPa": 705, "structure_r2SCAN": {"cell_ang": [[1.892, -1.338, 1.338], [1.892, 1.338, 1.338], [0.0, 0.0, 2.676]], "atoms_ang": ["Ru 0.000 0.000 0.000"]}}, "path_r2SCAN": {"columns": ["strain_percent", "stress_GPa", "energy_meV_per_atom", "volume_change_percent", "strain_along_z_percent", "the_Ru–Ru_bond_that_stretches_most_ang"], "rows": ["0.0 | 0.0 | 0.0 | 0.0 | 0.0 | 2.676", "0.8 | 5.45 | 3.6 | 1.2 | -0.4 | 2.698", "2.0 | 12.9 | 22.3 | 2.9 | -1.1 | 2.73", "4.0 | 23.5 | 85.1 | 6.0 | -2.0 | 2.783", "6.0 | 31.7 | 181.1 | 9.1 | -2.9 | 2.837", "8.0 | 37.7 | 302.9 | 12.3 | -3.7 | 2.89", "10.0 | 41.7 | 443.6 | 15.5 | -4.6 | 2.944", "12.0 | 44.2 | 597.0 | 18.5 | -5.5 | 2.997", "14.0 | 45.2 | 758.1 | 21.5 | -6.5 | 3.051", "15.0 | 44.6 | 839.2 | 22.8 | -7.2 | 3.078", "16.0 | 42.6 | 918.0 | 23.6 | -8.2 | 3.104"]}, "tests_of_stability_r2SCAN": {"columns": ["strain_percent", "lowest_phonon", "stiffness_of_the_softest_long_wave_GPa"], "rows": ["2.0 | 2.21 THz at q = (1, 0, 0) | 107.3", "4.0 | 2.30i THz at q = (1, 0, 0) | 91.4", "8.0 | 4.66i THz at q = (1, 0, 0) | 72.4", "12.0 | 5.71i THz at q = (1, 0, 0) | 51.6"]}, "path_PBEsol_strain_percent_and_stress_GPa": "0.0 0.0; 0.8 5.61; 2.0 13.3; 4.0 24.2; 6.0 32.7; 8.0 39.1; 10.0 43.5; 12.0 46.2; 14.0 47.5; 16.0 46.4", "path_RPBE_strain_percent_and_stress_GPa": "0.0 0.01; 0.8 4.84; 2.0 11.4; 4.0 20.7; 6.0 27.9; 8.0 33.2; 10.0 36.8; 12.0 39.0; 14.0 40.0; 16.0 38.8", "at_the_highest_stress_r2SCAN": {"space_group": "Immm (71)", "stresses_xx_yy_zz_yz_xz_xy_GPa_tension_positive": [40.8, 49.5, 0.05, 0.0, 0.0, 0.0], "bonds_in_the_cell_with_their_lengths_unstrained_and_here_ang": ["1 Ru–Ru: 2.68 to 3.05", "4 Ru–Ru: 2.68 to 2.92", "1 Ru–Ru: 2.68 to 2.50"], "structure": {"cell_ang": [[2.157, -1.525, 1.251], [2.157, 1.525, 1.251], [0.0, 0.0, 2.502]], "atoms_ang": ["Ru 0.000 0.000 0.000"]}}, "run_times": ["r²SCAN relaxation of the crystal, in VASP (1 atoms): 188 s on 16 vCPUs (AMD EPYC).", "r²SCAN relaxations along the path, in VASP (1 atoms): 1,221 s on 16 vCPUs (AMD EPYC).", "r²SCAN single point at the peak, and a trial of moments, in VASP (1 atoms): 2,712 s on 16 vCPUs (AMD EPYC).", "r²SCAN phonons and stiffness of the unstrained crystal, in VASP (32 atoms): 2,394 s on 32 vCPUs (AMD EPYC).", "r²SCAN phonons and stiffness of the strained crystal, in VASP, 4 runs (32 atoms): 4,184 to 4,788 s each on 32 vCPUs (AMD EPYC, Intel Xeon).", "PBEsol relaxation of the crystal, in VASP (1 atoms): 27 s on 16 vCPUs (AMD EPYC).", "PBEsol relaxations along the path, in VASP (1 atoms): 543 s on 16 vCPUs (Intel Xeon).", "RPBE relaxation of the crystal, in VASP (1 atoms): 34 s on 16 vCPUs (AMD EPYC).", "RPBE relaxations along the path, in VASP (1 atoms): 586 s on 16 vCPUs (Intel Xeon)."]}